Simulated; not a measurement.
{"reaction": "SiCl4 + N2H4 → SiCl3NHNH2 + HCl", "what": "Protolysis in the gas: the NH2NH of N2H4 takes the place of Cl on Si, and that leaves with its H.", "about": "One reaction of two uncharged molecules in the gas. The first is a precursor for atomic layer or chemical vapour deposition, a fragment of one or the product of its earlier exchanges, and the other a co-reactant, etchant, by-product or radical that it may meet. Such reactions run where doses overlap, and are only analogues of those on a surface. The reaction was listed by rule, so the same pair may react faster in another way, and its molecules may never have been made. Each is taken as a monomer, though some, such as BH3 and many of Al's, dimerise. Formulas show which atoms are joined, and no multiple bonds.", "method": {"program": "PySCF 2.15.1, in Gaussian basis sets with density fitting. Elements beyond Kr have scalar-relativistic core potentials, and lighter ones no relativity.", "search": "The learned potential OrbMol-v2 searched each molecule's shapes, conformers and spins. It sought the path from random guesses with the bonds half made, and by drawing the free molecules together, and followed each saddle down on both sides. Isomers of one complex are taken to interconvert freely.", "structures": "The lowest few forms of each molecule and the lowest path's saddles were relaxed in ωB97X-D3(BJ), in def2-TZVP with def2-SVP on C and H. So were that path's intermediates, and the reactants' complex and the deepest one where the potential binds them by over 34 kJ/mol, in one whole spin. That functional also gave the harmonic vibrations (by finite differences), the dipoles, the Mayer bond orders and the Hirshfeld charges, whose free atoms are spherical, spin-restricted Hartree–Fock ones.", "energies": "Single points on those structures in def2-TZVPD, with no counterpoise correction. ωB97M-V is the main method, and each molecule has the spin that is lowest in it. Open shells are unrestricted, and so is a singlet saddle, pair's complex or molecule with a partly filled d shell, where ωB97X-D3(BJ) finds that lower. Those states were tested for stability only in that functional, from which the others start. The d⁰ molecules of Cr, Ru and Os were tested too, unless a doubt says otherwise, but are taken as open shells only where all four functionals prefer that by 8 kJ/mol or more, since exact exchange favours it. Other singlet molecules are restricted and untested. r²SCAN has no exact exchange, and usually puts barriers too low. Spin–orbit coupling is left out, but for the levels of free O, OH and halogen atoms, which are from separate first-order PBE0 runs in our DFT code.", "CCSD(T)": "On restricted Hartree–Fock orbitals with a frozen core, in def2-TZVPP, plus MP2's change on going to def2-QZVPP. It isn't extrapolated to a complete basis. Transition metals' outer s and p shells, and the d shells of Ga to Br and In to I, are correlated in these valence bases with no counterpoise correction, which overbinds their saddles and complexes (by up to 26 kJ/mol, or 39%, in a few tests in MP2).", "thermal_terms": "Ideal gases at 1 bar, of rigid rotors with unscaled harmonic vibrations, each in one conformer. The entropy of modes under about 100 cm⁻¹ is damped by Grimme's formula. All the methods share these terms.", "rates": "Transition-state theory from the free reactants over each saddle, with Eckart's tunnelling. That is in series with their meeting, as hard spheres 5 Å across, and with the products' parting, by detailed balance with such a meeting (or for a single product, with its falling apart at kT/h). They're forward rates, in the limit of high pressure, with any complex in a steady state. An error of 10 kJ/mol changes one eightfold at 300 °C. The shared entropies' error can be tenfold too, and isn't in the spread."}, "known_errors": ["Against measurements on small molecules, ωB97M-V missed three of our five marks. Its reaction enthalpies are off by 7 kJ/mol on average (8%) in 27 cases with no transition metal, which passed, and by 20 (24%) in 14 with one, which missed. Its 16 rates of abstraction are off threefold on average, which passed. Its 12 other rates are off twentyfold, and their changes between like cases by 106%, which missed. The worst are its only two of transition metals: Ti(NMe2)4 with NH3 is ten million times too slow, for no known reason, and Fe(CO)4 with H2, which changes spin, 20,000 times too fast. Its 20 activation energies are off by 7 kJ/mol (42%), which missed. In that order CCSD(T), which lacks that Ti case, is off by 6%, 16%, elevenfold, eightfold and 21%. Four more cases have no calculated rate. Nearly all the rates are of silanes and germanes, and none is of Mo, W, Ru, Rh or Ir, nor of an exchange between centres, a silylation, an addition to an oxo or a transfer of O.", "In 47 random cases with a rate, most of them small, a separate search from other random starts gave one over ten times higher in 1 (2%), by 300,000 times, and over ten times lower in 2.", "DFT refines only the potential's lowest saddle for a stage, unless that fails. "], "molecules": {"SiCl4": {"spin": "singlet", "reacting_bonds": ["Si–Cl 2.02 Å, order 1.25"], "charges_e": ["Si +0.34"], "dipole_D": 0.01, "symmetry_number": 12}, "N2H4": {"spin": "singlet", "reacting_bonds": ["H–N 1.02 Å, order 0.99"], "dipole_D": 2.04, "symmetry_number": 2}, "SiCl3NHNH2": {"spin": "singlet", "reacting_bonds": ["Si–N 1.68 Å, order 1.29; summed over that group's 2 donor atoms, 1.37"], "charges_e": ["Si +0.37"], "dipole_D": 1.12, "symmetry_number": 1}, "HCl": {"spin": "singlet", "reacting_bonds": ["H–Cl 1.28 Å, order 0.99"], "dipole_D": 1.26, "symmetry_number": 1}}, "reaction_enthalpy_at_298_K_kJ_mol": {"ωB97M-V": 10.4, "PW6B95-D3(BJ)": 13.0, "PBE0-D3(BJ)": 12.2, "r²SCAN-D4": 11.1, "CCSD(T)": 9.9, "range": "3.1 kJ/mol, 27% of their mean size", "signs": "agree"}, "of_which_zero_point_kJ_mol": -11.7, "reaction_entropy_at_298_K_J_mol_K": 4.4, "ωB97M-V_reaction_free_energy_at_1_bar_kJ_mol": {"100 °C": 9.0, "200 °C": 8.8, "300 °C": 8.4, "400 °C": 7.9}, "paths": [{"whole_spin": "singlet", "tries": 240, "path": "The lowest found. A lower one may exist.", "stages": [{"saddle_between": "the reactants' complex and the products' complex, by descents in DFT", "imaginary_mode_cm-1": "190i", "enthalpy_over_the_free_reactants_at_298_K_kJ_mol": {"ωB97M-V": 54.4, "PW6B95-D3(BJ)": 57.3, "PBE0-D3(BJ)": 47.7, "r²SCAN-D4": 45.2, "CCSD(T)": 59.7, "range": "14.5 kJ/mol, 27% of their mean size", "signs": "agree"}, "of_which_zero_point_kJ_mol": 3.2, "entropy_at_298_K_J_mol_K": -154.3, "parting": ["Si–Cl 2.97 Å, order 0.26", "H–N 1.10 Å, order 0.71"], "forming": ["Si–N 1.83 Å, order 0.93; summed over that group's 2 donor atoms, 1.01", "H–Cl 1.80 Å, order 0.34"], "charge_on_the_first_reactants_atoms_e": -0.3, "structure_Å": "Cl 0.00 0.00 0.00; Si 1.16 1.58 -0.38; Cl 2.55 1.44 -1.82; Cl 2.18 1.91 1.37; Cl -0.73 1.88 -2.66; N 0.28 3.18 -0.47; H 0.87 3.98 -0.29; H -0.09 3.11 -1.51; N -0.91 3.28 0.34; H -1.62 2.76 -0.18; H -0.73 2.80 1.22"}], "lowest_complexes_found": [{"what": "the reactants' complex", "enthalpy_over_the_free_reactants_at_298_K_kJ_mol": {"ωB97M-V": -25.4, "PW6B95-D3(BJ)": -25.1, "PBE0-D3(BJ)": -30.3, "r²SCAN-D4": -29.9, "range": "5.2 kJ/mol, 19% of their mean size", "signs": "agree"}, "entropy_at_298_K_J_mol_K": -158.8, "parting": ["Si–Cl 2.08 Å, order 1.10", "H–N 1.02 Å, order 0.98"], "forming": ["Si–N 2.04 Å, order 0.67; summed over that group's 2 donor atoms, 0.70", "H–Cl 2.57 Å, order 0.04"], "charge_on_the_first_reactants_atoms_e": -0.27}]}], "rates": {"°C": [100, 200, 300, 400], "log10_rate_constant_cm3_per_molecule_and_s": {"ωB97M-V": [-22.2, -20.4, -19.3, -18.5], "PW6B95-D3(BJ)": [-22.6, -20.8, -19.6, -18.7], "PBE0-D3(BJ)": [-21.2, -19.7, -18.7, -18.0], "r²SCAN-D4": [-20.9, -19.4, -18.5, -17.8], "CCSD(T)": [-22.9, -21.0, -19.8, -18.9], "range": [2.0, 1.6, 1.3, 1.1]}, "ωB97M-V_log10_chance_per_collision": [-12.8, -11.1, -10.0, -9.2], "ωB97M-V_limited_at_300_°C_by": "a saddle", "ωB97M-V_tunnelling_factor_at_the_highest_saddle": [1.0, 1.0, 1.0, 1.0]}, "run_times": ["search over shapes, conformers and spins, with the learned potential OrbMol-v2, 4 runs (2 to 9 atoms): 10 to 23 s each on 4 vCPUs (AMD EPYC, Intel Xeon).", "ωB97X-D3(BJ) relaxations and vibrations, and single points in four functionals, in PySCF, 2 runs (5 to 9 atoms): 105 to 244 s each on 8 vCPUs (AMD EPYC).", "ωB97X-D3(BJ) relaxations and vibrations, and single points in four functionals, in PySCF, 2 runs (2 to 6 atoms): 8 to 35 s each on 4 vCPUs (AMD EPYC).", "search for a reaction's path, with the learned potential OrbMol-v2, 2 runs (11 atoms): 193 to 252 s each on 16 vCPUs (AMD EPYC, Intel Xeon).", "ωB97X-D3(BJ) saddle search and vibrations, and single points in four functionals, in PySCF (11 atoms): 1,339 s on 8 vCPUs (AMD EPYC).", "ωB97X-D3(BJ) relaxation of a complex, its vibrations, and single points in four functionals, in PySCF (11 atoms): 632 s on 8 vCPUs (AMD EPYC).", "CCSD(T) in a triple-zeta basis, and MP2 in that and a quadruple-zeta one, in PySCF (11 atoms): 1,061 s on 16 vCPUs (AMD EPYC).", "CCSD(T) in a triple-zeta basis, and MP2 in that and a quadruple-zeta one, in PySCF, 2 runs (5 to 9 atoms): 164 to 468 s each on 8 vCPUs (AMD EPYC).", "CCSD(T) in a triple-zeta basis, and MP2 in that and a quadruple-zeta one, in PySCF, 2 runs (2 to 6 atoms): 4 to 22 s each on 4 vCPUs (AMD EPYC)."]}